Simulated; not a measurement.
{"formula": "Rb2TcO4", "space_group": "Pnma", "property": "a calculation that gave no result", "of": {"calculation": "magnetocrystalline anisotropy", "settings": {"functional": "r2SCAN", "self-consistent": false}}, "method": {"name": "magnetocrystalline anisotropy, for the crystal as relaxed in r²SCAN", "program": "dft"}, "notes": ["The remaining notes are on the crystal's structure and ground state.", "r²SCAN can choose the wrong magnetic order, or give one to a crystal that really has none."], "caution": "The crystal's structure or ground state is in some doubt; see the notes after the results.", "structure": {"cell": {"a": 8.08, "b": 6.241, "c": 11.136}, "sites": [["Rb", "4c", 0.0093, 0.25, 0.2063], ["Rb", "4c", 0.3393, 0.25, 0.9197], ["Tc", "4c", 0.281, 0.25, 0.5774], ["O", "4c", 0.204, 0.25, 0.4278], ["O", "4c", 0.498, 0.25, 0.5676], ["O", "8d", 0.2003, 0.0243, 0.6536]], "relaxed_in": "r²SCAN", "starting_structure": "a guess, made by putting other elements into another crystal's structure, and relaxing or resizing it with learned potentials"}, "ground_state": {"method": "r²SCAN", "program": "dft", "energy_above_hull_meV_per_atom": 6, "magnetic_order": "ferromagnetic", "kind_of_order_is_decided_in_this_method": false}, "notes_on_the_results": {"notes": ["The anisotropy is not settled, since the spins' response to spin–orbit coupling could not be solved in second variation. Self-consistent runs, which don't need that response, weren't made.", "The remaining notes are on the crystal's structure and ground state.", "The crystal lies 6 meV per atom above another structure of this formula, one built by analogy with a form of Rb₂RuO₄, in space group P2_1/c.", "The magnetic order is undecided, since the lowest states are too close to rank with confidence.", "The gap depends on the order: in r²SCAN and on the same k-points, another state, with opposed spins and no net moment, has a gap that is 0.20 eV wider.", "Without a U, the gap in r²SCAN of a compound with moments on an open d shell can be several times too narrow."]}, "run_times": {"this_calculation": ["r²SCAN single point with force-theorem magnetic anisotropy, stopped by an error (28 atoms, 32 k-points, spin-polarised): 2.3 min on 16 vCPUs (Intel Xeon).", "r²SCAN single point (28 atoms, 32 k-points, spin-polarised): 47 s on 16 vCPUs (Intel Xeon).", "pymatgen, Ewald sums of magnetic dipoles: 1 s on 4 vCPUs (AMD EPYC).", "Together these used 49 vCPU-minutes."]}}